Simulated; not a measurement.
{"formula": "Ca5As2", "space_group": "P-1", "property": "magnetic ground state among collinear orders", "method": {"name": "r²SCAN+rVV10", "program": "dft", "known_error": "On metals with no moment on V to Ni or in an f shell in our tests, it told rightly whether a magnet has a net moment or is an antiferromagnet in 4 of 7, gave moments to 7 of 18 that have no magnetic order, and made weak magnets' moments several times too large. Its competing phases and elements may have used any of our builds. Put on one zero, their energies agreed within 0.13 meV per atom in nine of ten, but about one magnetic run in fifty ended in another state."}, "notes": ["The moments are spins alone, and a site's is that within a sphere whose radius is about 0.4 of its atom's shortest bond.", "A label such as Ca2 counts that element's sites, in the structure's order."], "caution": "Some of these results are doubtful; see the notes after them.", "structure": {"cell": {"a": 6.766, "b": 7.729, "c": 8.631, "alpha": 96.2, "beta": 109.46, "gamma": 90.17}, "sites": [["Ca", "2i", 0.0032, 0.4213, 0.1939], ["Ca", "2i", 0.1896, 0.9093, 0.177], ["Ca", "2i", 0.2007, 0.1769, 0.5669], ["Ca", "2i", 0.3656, 0.6915, 0.5669], ["Ca", "2i", 0.412, 0.2553, 0.0048], ["As", "2i", 0.2014, 0.9165, 0.8024], ["As", "2i", 0.4313, 0.5866, 0.2304]], "relaxed_in": "r²SCAN+rVV10", "starting_structure": "a guess, made by putting other elements into a known structure and scaling its cell"}, "values": {"magnetic_order": "antiferromagnetic", "kind_of_order_is_decided_in_this_method": true, "net_moment_μB_per_formula_unit": 0.0, "site_moments_μB": {"Ca2": [0.03, -0.03], "Ca4": [0.09, -0.09]}, "list_of_orders": [{"order": "the ground state's order", "energy_meV_per_magnetic_atom": -19.8}, {"order": "parallel spins", "energy_meV_per_magnetic_atom": 0}, {"order": "no moments", "energy_meV_per_magnetic_atom": 156}]}, "ground_state": {"method": "r²SCAN+rVV10", "program": "dft", "energy_above_hull_meV_per_atom": 73}, "notes_on_the_results": {"notes": ["By their coarse meshes of k-points, the list's energies can be several meV off.", "The crystal's relaxation began in space group C2/c with 14 atoms in the primitive cell, and didn't keep that symmetry.", "Spins are opposed in all of the Ca4–Ca4 pairs at 3.76 Å. The spins form alternating (010) layers, 2.9 to 4.7 Å apart. Only some starts reach its moments, and DFT often gives such a metal moments that the real one lacks, so this one's may not be real.", "This is the lowest state found from eight collinear starts. The list's distances and energies, per magnetic atom, are from rougher runs with fewer k-points, on the structure relaxed from parallel spins. With the two compared states relaxed and with the full k-points, this state lies 26 meV per magnetic atom below parallel spins. Most of the moment lies outside the spheres of the atoms that count as magnetic, so these energies aren't couplings between those atoms' spins. The atoms that count as magnetic here are 1/5 of the Ca.", "The ground state's bands, in r²SCAN+rVV10, touch or overlap only slightly, and that functional can close a real gap."]}}